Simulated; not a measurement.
{"formula": "Ca3Ni8Au", "space_group": "R3m", "property": "magnetic ground state among collinear orders", "method": {"name": "r²SCAN", "program": "dft", "known_error": "On metals of V to Ni other than oxides and halides in our tests, it told rightly whether a magnet has a net moment or is an antiferromagnet in 82 of 96, made strong magnets' net moments 14% too large on average, and gave moments to 13 of 22 that have no magnetic order. Its competing phases and elements may have used any of our builds. Put on one zero, their energies agreed within 0.13 meV per atom in nine of ten, but about one magnetic run in fifty ended in another state."}, "notes": ["The moments are spins alone, and a site's is that within a sphere whose radius is about 0.4 of its atom's shortest bond.", "A label such as Ca1 counts that element's sites, in the structure's order.", "The values with spin–orbit coupling rest on a further run, with no atom moved and the spins started along c. All the others leave it out.", "Moments that are too large can reverse the polarisation's sign, as they do in iron.", "In our tests r²SCAN made most magnetic metals' net moments too large, a few by over half. A weak moment can be several times too large, and even a large one may not be real."], "caution": "Some of these results are doubtful; see the notes after them.", "values": {"magnetic_order": "ferromagnetic", "kind_of_order_is_decided_in_this_method": false, "net_moment_μB_per_formula_unit": 2.72, "magnetisation_T": 0.18, "site_moments_μB": {"Ca1": -0.04, "Ca2": -0.05, "Ca3": -0.04, "Ni1": 0.44, "Ni2": 0.38, "Ni3": 0.38, "Ni4": 0.45}, "spin_polarisation_at_fermi_level_percent": -63, "with_spin_orbit": {"sizes_of_spin_moments_μB": {"Ni": 0.41}, "net_spin_moment_μB_per_formula_unit": 2.76}, "without_it_on_the_same_k_points": {"sizes_of_spin_moments_μB": {"Ni": 0.42}, "net_spin_moment_μB_per_formula_unit": 2.77}, "list_of_orders": [{"order": "parallel spins", "energy_meV_per_magnetic_atom": 0}, {"order": "spins opposed in none of the Ni3–Ni4 pairs at 4.23 Å and all at 4.38 Å (0.4 μB on only 7/8 of the Ni)", "energy_meV_per_magnetic_atom": 3.9}, {"order": "spins opposed in all of the Ni3–Ni4 pairs at 4.23 Å and none at 4.38 Å (0.3 μB on only 7/8 of the Ni)", "energy_meV_per_magnetic_atom": 6.0}, {"order": "parallel spins on Ni4 with Ni3 opposed (0.2 μB on only 3/8 of the Ni)", "energy_meV_per_magnetic_atom": 12.5}]}, "structure": {"cell": {"a": 4.955, "c": 24.382}, "sites": [["Ca", "3a", 0, 0, 0], ["Ca", "3a", 0, 0, 0.1282], ["Ca", "3a", 0, 0, 0.5089], ["Ni", "3a", 0, 0, 0.316], ["Ni", "3a", 0, 0, 0.8163], ["Ni", "9b", 0.1686, 0.8314, 0.3977], ["Ni", "9b", 0.166, 0.834, 0.9011], ["Au", "3a", 0, 0, 0.6306]], "relaxed_in": "r²SCAN", "starting_structure": "a guess, made by putting other elements into a known structure and scaling its cell"}, "ground_state": {"method": "r²SCAN", "program": "dft", "energy_above_hull_meV_per_atom": 102}, "notes_on_the_results": {"notes": ["By their coarse meshes of k-points, the list's energies can be several meV off.", "The polarisation is averaged over about 0.1 eV, and is negative since it favours the minority spin.", "The magnetic order is undecided, since the lowest states are too close to rank with confidence. One of them has opposed spins and no net moment, and the values are for another. DFT often gives a metal weak moments that the real one lacks, so this one's may not be real.", "This is the lowest state found from 49 collinear starts. The list's distances and energies, per Ni, are from rougher runs with fewer k-points, on the structure relaxed from parallel spins. With the full k-points, and relaxed only where that promised a gain, the best other state lies 4.0 meV per Ni higher. The list leaves out the state without moments, which lies at +13.1."]}}